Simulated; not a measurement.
{"property": "how strain changes a point defect's energies", "host": "α-quartz", "formula": "SiO2", "defect": "Sn on a site of Si paired with a vacancy of Si", "symbol": "Sn_Si–v_Si", "method": "Plane-wave PAW DFT, in a supercell of 144 sites with one k-point away from Γ, Gaussian smearing of 0.01 eV and no symmetry, at 0 K and without vibrations, dispersion or spin–orbit coupling. Each charge starts from its own lowest site, structure and spin, which a search of many sites, rebonded shapes and random moves had found in r²SCAN and HSE06, without strain and with an older build. HSE06 relaxed the atoms to 0.005 eV/Å without strain, and to 0.01 at each strain of the series. DD-r²SCAN and r²SCAN each moved the atoms again, without strain. Each method has its own lattice and elastic constants, and its cutoff's middle is 510 eV in HSE06, 570 eV in DD-r²SCAN and 570 eV in r²SCAN. DD-r²SCAN is a dielectric-dependent global hybrid on r²SCAN, whose 41.7% of exact exchange is the inverse of r²SCAN's optical permittivity. G₀W₀ gives only the slope of the host's gap, on r²SCAN's orbitals and lattice and among 4×4×2 k-points, and warned that its gap or screening isn't converged. Each relaxed cell was searched for lower electronic states. A strained one starts from the unstrained structure and magnetic order, so another form may come lower under strain. Dipoles come from the stress less the perfect supercell's, averaged over the defect's own symmetry.", "known_error": "Against measurements, and as a share of their mean size, HSE06 missed the volumes of 12 dopants in Si, Ge, GaAs and diamond by 20% on average, the pressure shifts of 16 levels in Si, Ge, GaAs and InP by 19%, and the traceless dipoles of 6 defects in Si and diamond by 26%, with every clear sign right. Most of those levels' shifts are largely the band's own. No other host was checked, and so no oxide or nitride.", "definitions": "Strain and stress are positive in tension. The conventional cell's a lies along x and its b in the plane of x and y, and tensors are listed as xx, yy, zz, yz, xz and xy. The elastic dipole is minus the formation energy's slope in the strain, with the atoms' chemical potentials fixed. The relaxation volume is that energy's slope in the pressure, where 1 Å³ is 6.24 meV/GPa. It's the crystal's change of volume at a fixed number of sites. An atom's listed neighbours are only its nearest, and may leave out bonds that are over about a tenth longer. So these volumes and the series leave out the new site that a vacancy's atom may take elsewhere, which its formation volume and enthalpy would include. Under biaxial strain the crystal is a film on the named plane with a free face, and under uniaxial stress a bar along the named direction with free sides, both by linear elasticity. Slopes are for the printed orientation under each equivalent plane or direction. The series takes at each sign the one that lowers the energy most, as if the defect could turn. The values hold only for the printed form and its copies under the host's symmetry. Any form on an unlike site or along an unlike bond wasn't strained, though it can lie close in energy and have slopes of the other sign.", "notes": ["In this host relaxation volumes, and the slopes that follow from them, can depend on the supercell's size. In r²SCAN a larger supercell changed 5 of 14 tested states' relaxation volumes in this host by 12 to 26%.", "At the charge 0: In the search its energy depended noticeably on the supercell's size.", "By the search it can also take the charge -4, -2 and -1, at which it wasn't strained.", "In HSE06 even the far atoms around the charge 0 moved by a mean 0.12 Å, so its dipole probably depends on the supercell.", "At a volume change of +1.5% in HSE06, the charge 0 may have changed its form, as an atom moved 0.33 Å.", "At a biaxial strain of +1% in HSE06, the charge 0 may have changed its form, as an atom moved 0.34 Å.", "The series has no value for the charge 0 at a biaxial strain of +2% and a uniaxial strain of +1%, since the whole supercell distorted, so the strained host may not be stable around it.", "In HSE06 the relaxation volume of the charge 0 is -2.3 Å³ by the energies at the two pressures, against -4.1 by the stress, so it's unsure or changes quickly with the volume."], "host_crystal": {"space_group": "P3_221", "a_b_c_Å": {"HSE06": [4.982, 4.982, 5.467], "DD-r²SCAN": [4.904, 4.904, 5.392], "r²SCAN": [4.919, 4.919, 5.416]}, "volume_per_atom_Å3": {"HSE06": 13.06, "DD-r²SCAN": 12.48, "r²SCAN": 12.61}, "bulk_modulus_GPa": {"HSE06": 32, "DD-r²SCAN": 36, "r²SCAN": 38}, "elastic_constants_in_HSE06_GPa": {"C11": 87, "C12": -3, "C13": 7, "C14": 20, "C24": -20, "C33": 94, "C44": 55, "C56": 20, "C66": 45}, "band_gap_eV": {"HSE06": 7.7, "DD-r²SCAN": 10.63, "r²SCAN": 6.61}, "gap_under_pressure_meV_per_GPa": {"HSE06": 105.0, "DD-r²SCAN": 129.0, "r²SCAN": 93.1, "G₀W₀": 77.2}}, "states": [{"charge": 0, "net_spin_μB": 0, "structure_in_HSE06": {"point_group_within_0.1_Å": "1", "in_words": "One Sn lies between the sites, with 4 O at 1.90 to 2.00 Å. One O lies between the sites, with 2 O at 1.41 to 1.44 Å. One O lies between the sites, with 1 Si at 1.64 Å and 1 Sn at 2.00 Å. A site of Si, which in the perfect crystal has 4 neighbours at a mean 1.61 Å, is empty, with 2 O at 1.47 to 1.55 Å from its middle. A site of Si, which in the perfect crystal has 4 neighbours at a mean 1.61 Å, is empty, with 1 O at 1.38 Å, 1 O at 1.74 Å and 1 O at 2.04 Å from its middle. A site of O, which in the perfect crystal has 2 neighbours at a mean 1.61 Å, is empty, with 1 Si at 1.44 Å from its middle. In all, the count of empty sites is 4, and that of guests and atoms off their own sites 3. The host's other largest moves are O by 0.51 Å, O by 0.48 Å, O by 0.48 Å and O by 0.44 Å.", "nearest_atoms_Å": ["O 1.37 1.22 0.10", "Sn -1.09 -0.01 -0.64", "O -0.10 -1.07 0.74", "O -1.54 1.60 -1.75", "O 2.24 0.11 -0.20", "Si -0.50 -1.84 2.12", "O 1.23 1.32 1.49", "O -1.12 -1.10 -2.20", "O -2.75 -0.29 0.24", "O 0.74 -2.93 -2.27", "O -3.64 3.19 -2.05", "O -4.91 -1.10 1.33"]}, "Bader_charges_and_volumes_in_HSE06": "Sn +2.64 e and 13.3 Å³; O -0.07 e and 11.3 Å³; O -1.45 e and 17.6 Å³; the perfect host's O -1.68 e and 18.2 Å³; the perfect host's Si +3.35 e and 2.7 Å³", "elastic_dipole_eV": {"HSE06": [4.8, 0.2, -9.1, 6.8, -4.7, 3.2], "DD-r²SCAN": [3.2, 0.6, -9.7, 5.8, -5.7, 1.5], "r²SCAN": [2.4, 0.8, -8.8, 4.6, -6.4, 0.9]}, "relaxation_volume_Å3": {"HSE06": -4.1, "DD-r²SCAN": -6.2, "r²SCAN": -5.2}, "slopes_of_the_formation_energy": {"meV_per_%_of_biaxial_strain": {"(0 0 1)": {"HSE06": -64, "DD-r²SCAN": -54, "r²SCAN": -52}}, "meV_per_%_of_strain_under_uniaxial_stress": {"[1 0 0]": {"HSE06": -29, "DD-r²SCAN": -14, "r²SCAN": -15}, "[1 1 0]": {"HSE06": -76, "DD-r²SCAN": -63, "r²SCAN": -54}, "[0 1 0]": {"HSE06": 13, "DD-r²SCAN": 8, "r²SCAN": 4}}}}], "agreement_of_the_methods": "Each of the defect's volumes and slopes has 3 methods. Of the 5 that aren't close to zero, they agree on every sign, and their range is a median 33% of the largest size.", "series_in_HSE06": {"hydrostatic_pressure": {"volume_change_%": [-1.5, 0.0, 1.5], "pressure_GPa": [0.52, 0.0, -0.45], "band_gap_eV": [7.754, 7.702, 7.649], "charge_0": {"change_in_formation_energy_meV": [-17, 0, -3], "mean_distance_from_Sn_to_its_4_nearest_O_Å": [1.955, 1.953, 1.949], "mean_distance_from_an_empty_site_of_Si_to_its_neighbours_less_any_that_has_left_its_site_Å": [1.602, 1.614, 1.617]}}, "biaxial_strain_on_(0 0 1)": {"strain_%": [-2.0, -1.0, 0.0, 1.0, 2.0], "stress_GPa": [-1.82, -0.88, 0.0, 0.78, 1.53], "volume_change_per_unit_strain": 1.85, "band_gap_eV": [7.834, 7.768, 7.702, 7.633, 7.55], "charge_0": {"change_in_formation_energy_meV": [95, 54, 0, -89, null], "mean_distance_from_Sn_to_its_4_nearest_O_Å": [1.96, 1.957, 1.953, 1.947, null], "mean_distance_from_an_empty_site_of_Si_to_its_neighbours_less_any_that_has_left_its_site_Å": [1.577, 1.595, 1.614, 1.628, null]}}, "uniaxial_stress_along_[1 0 0]_unless_another_is_named": {"strain_%": [-1.0, 0.0, 1.0], "stress_GPa": [-0.8, 0.0, 0.8], "volume_change_per_unit_strain": 0.89, "band_gap_eV": [7.733, 7.702, 7.657], "charge_0": {"direction": ["[0 1 0]", null, null], "change_in_formation_energy_meV": [-13, 0, null], "mean_distance_from_Sn_to_its_4_nearest_O_Å": [1.954, 1.953, null], "mean_distance_from_an_empty_site_of_Si_to_its_neighbours_less_any_that_has_left_its_site_Å": [1.612, 1.614, null]}}}, "run_times": ["HSE06 relaxation and search for lower states of the perfect supercell, in the DFT code (144 atoms): 24 s on one H200.", "HSE06 relaxation and search for lower states, in the DFT code, 2 runs (143 atoms): 25 to 27 s each on one H100.", "HSE06 relaxations and searches for lower states under strain of the perfect supercell, in the DFT code, 2 runs (144 atoms): 36 to 37 s each on one H100.", "HSE06 relaxations and searches for lower states under strain of the perfect supercell, in the DFT code, 2 runs (144 atoms): 38 to 68 s each on one H200.", "HSE06 relaxations and searches for lower states under strain, in the DFT code (143 atoms): 211 s on one H100.", "DD-r²SCAN relaxation and search for lower states of the perfect supercell, in the DFT code (144 atoms): 47 s on one H200.", "DD-r²SCAN relaxation and search for lower states, in the DFT code (143 atoms): 45 s on one H100.", "r²SCAN relaxation and search for lower states of the perfect supercell, in the DFT code (144 atoms): 97 s on 8 vCPUs (AMD EPYC).", "r²SCAN relaxation and search for lower states, in the DFT code (143 atoms): 169 s on 8 vCPUs (AMD EPYC 9755)."]}